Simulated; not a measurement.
{"material": "P2₁/c Ba₂TiO₄(010) on Imma Zn₂SnO₄(101) [spinel (111)]", "family": "junctions of semiconductors and insulators", "design": {"substrate": "Zn2SnO4", "film": "Ba2TiO4", "fit": 1}, "method": "One abrupt interface between two stoichiometric slabs in vacuum, at 0 K, with the film strained to the substrate. Indices are on the axes of each space group's standard setting. Each crystal was relaxed beforehand in r²SCAN+rVV10 in VASP. The learned potential PET-MAD ranked its faces and endings, and with D3 chose the arrangement, and but for magnetic metals and some other magnets set the film's thinning and inner displacements and each slab's far face, which DFT holds as they are. r²SCAN+rVV10 in our DFT code (PAW, 480 eV, dipole correction) relaxed up to 6 Å on each side of the interface, and the same atoms of each slab alone, for up to three pairs of endings. The values are those of the pair with the highest work of separation less the cost of its two cuts, which is the potential's less what the bare slabs gain in DFT. Band edges are those of the unstrained bulk crystals in HSE06, plus any spin–orbit shift from r²SCAN in VASP, lined up by the atoms' potentials in each slab's middle, and followed to the interface along any field there.", "check_against_measurements": {"summary": "The valence offsets were compared with published measurements on 103 pairs, whatever face was measured, and the conduction offsets on 40, many of them derived from measured gaps. They were 0.91 and 0.93 eV off (root mean square). Half of the valence offsets were within 0.38 eV, but 19 missed by over 1 eV, and the worst by 3.9 eV. Sorted afterwards, those with a face that is said to be made neutral by a partly filled plane, or with a warning of a field, did no better than predicting no change, and those with a gap of over 6 eV were about 1.2 eV off. The work and the dipole are unchecked. About a fifth of the library was added after this comparison: most of its magnets, ordered alloys and semimetals, every crystal of over 24 atoms, and those with Pr, Nd or a noble gas.", "properties": {"valence offset": {"bar": "missed, with a mean error in a change of 0.92 eV, against a bar of 0.35 and 1.76 for predicting no change", "least_change_taken_as_resolved": "0.95 eV"}, "conduction offset": {"bar": "missed, with a mean error in a change of 0.70 eV, against a bar of 0.35 and 1.42 for predicting no change", "least_change_taken_as_resolved": "0.95 eV"}}}, "known_limit": "Our DFT code often warns that a k-mesh, which is shifted off Γ, lacks the crystal's symmetry. For 107 bulk crystals with that warning, the HSE06 gaps were within 0.1 eV of VASP's. Its effect on the slabs is untested.", "warnings": ["Zn₂SnO₄ is a small ordered cell, which stands for a crystal whose mixed atoms are usually disordered. Its gap and band edges may differ from a random one's by a few tenths of an eV.", "Only those faces of Ba₂TiO₄ that have small cells were tried, so it may have one of lower energy.", "Nothing tests how far the two crystals would react in time, or whether this interface could be grown. Other faces, endings or oxygen contents can give very different values."], "caution": "Some of these results are doubtful; see the notes after them.", "substrate": {"formula": "Zn2SnO4", "space_group": "Imma", "lattice_lengths_A": [5.984, 6.236, 8.66], "face": "(101)", "cells_in_the_ending": 2, "outer_planes_before_relaxing": "Zn, Zn₂ at 0.7 Å, O₈ at 1.3 Å, Zn₂Sn₄ at 2.5 Å", "on_the_relaxed_bare_face": "each element's outermost atom lies at a depth of 0.0 Å for Zn, 0.3 Å for O and 1.5 Å for Sn", "hse06_gap_eV": 2.82, "r2scan_rvv10_gap_without_spin_orbit_coupling_eV": 1.53, "spin_orbit_coupling_included": true, "bare_ionisation_energy_eV": 7.36, "bare_electron_affinity_eV": 4.55}, "film": {"formula": "Ba2TiO4", "space_group": "P2_1/c", "lattice_lengths_A": [6.095, 7.654, 11.82], "face": "(010)", "cells_in_the_ending": 1, "outer_planes_before_relaxing": "BaO, BaO₂ at 1.4 Å, TiO at 1.8 Å, TiO at 2.2 Å (the cut goes through a plane of Ba₂O₂, and leaves it partly filled, with BaO)", "on_the_relaxed_bare_face": "each element's outermost atom lies at a depth of 0.0 Å for O, 0.2 Å for Ba and 1.6 Å for Ti", "note": "The lattice lengths are the unstrained crystal's, and the bare levels the strained film's.", "hse06_gap_eV": 5.76, "r2scan_rvv10_gap_without_spin_orbit_coupling_eV": 4.77, "spin_orbit_coupling_included": true, "bare_ionisation_energy_eV": 5.42, "bare_electron_affinity_eV": -0.34}, "fit": "1 cell of Ba₂TiO₄(010) on 2 of Zn₂SnO₄(101), with [100] along [1-1-1], in 65.6 Å² and 210 atoms; the film is strained by +3.5% and −0.7% in the plane and −0.7% along its normal", "values": {"valence_offset_eV": -0.29, "conduction_offset_eV": 2.65, "work_of_separation_J_per_m2": 1.45, "shortest_distance_across_A": 1.88, "interface_dipole_eV": -2.24, "alignment": "straddling (type I), with the lower conduction edge in Zn₂SnO₄ and the higher valence edge in Zn₂SnO₄"}, "standard_errors": {}, "definitions": {"valence_offset_eV": "The film's valence edge less the substrate's.", "conduction_offset_eV": "The film's conduction edge less the substrate's.", "work_of_separation_J_per_m2": "The energy to part the interface into two relaxed slabs, with the film still strained.", "shortest_distance_across_A": "The shortest distance between an atom of the substrate and one of the film.", "interface_dipole_eV": "How far joining raises the film's levels against the substrate's, from where a common vacuum level puts them."}, "search": ["the learned potential PET-MAD, with D3's dispersion, relaxed 32 placings, and has a work of separation of 1.52 J/m² for this one", "Zn₂SnO₄(101) is made neutral by a partly filled outer plane, and ends, before relaxing and in 2 cells of its face, in Zn, Zn₂ at 0.7 Å, O₈ at 1.3 Å, Zn₂Sn₄ at 2.5 Å", "Ba₂TiO₄ ends, before relaxing and in one cell of its face, in BaO, BaO₂ at 1.4 Å, TiO at 1.8 Å, TiO at 2.2 Å (the cut goes through a plane of Ba₂O₂, and leaves it partly filled, with BaO)", "Zn₂SnO₄'s indices are on its ordered cell's axes, and its (101) is the (111) face of its parent spinel"], "other_endings": [], "bonding": "shortest distance across 1.88 Å (O–Zn, the film's atom first); contacts within 1.17 times their covalent radii and 0.7 Å of both atoms' shortest: O–Zn 3.0 per nm² at 1.88–1.95 Å, Ba–O 6.1 per nm² at 2.55–2.95 Å", "structure": {"cell_A": [[-2.939, 5.365, 0.0], [-9.296, -5.365, 0.0], [0.0, 0.0, 57.6]], "symbols": "Zn Zn Zn O O O O O O O O Zn Sn Sn Zn Sn Sn O O O O O O O O Zn Zn Zn Zn Zn Zn O O O O O O O O Zn Sn Sn Zn Sn Sn O O O O O O O O Zn Zn Zn Zn Zn Zn O O O O O O O O Zn Sn Sn Zn Sn Sn O O O O O O O O Zn Zn Zn Zn Zn Zn O O O O O O O O Zn Sn Sn Zn Sn Sn O O O O O O O O Zn Zn Zn Zn Zn Zn O O O O O O O O Zn Sn Sn Zn Sn Sn O O O O O O O O Zn Zn Zn O Ba Ba O O Ti O O Ti O O Ba O Ba Ba O Ba O O Ti O O Ti O O Ba O Ba Ba O Ba O O Ti O O Ti O O Ba O Ba Ba O Ba O O Ti O O Ti O O Ba O Ba Ba O Ba O O Ti O O Ti O O Ba Ba O", "substrate_atoms": 140, "positions_from_the_learned_potential_A": [[-8.64, -0.34, 6.96], [-8.95, -3.84, 7.8], [-5.72, 1.66, 7.77], [-1.22, 0.62, 8.02], [-8.89, -1.94, 7.88], [-7.39, 0.72, 7.85], [-5.74, 3.48, 7.97], [-10.18, 0.59, 7.86], [-4.17, 0.65, 7.98], [-2.55, 3.33, 8.06], [-5.85, -1.99, 8.12], [-7.27, -1.12, 9.3], [-8.78, 1.63, 9.14], [-10.42, -1.15, 9.15], [-4.16, 4.21, 8.94], [-2.67, 1.54, 9.06], [-4.25, -1.08, 9.06], [-8.86, -0.19, 10.19], [-2.79, -0.18, 10.26], [-10.46, -2.86, 10.3], [-7.3, 2.49, 10.29], [-7.28, -2.9, 10.32], [-11.84, -0.32, 10.31], [-4.04, 2.52, 10.27], [-5.73, -0.32, 10.33], [-8.88, -3.86, 10.94], [-5.61, 1.56, 10.91], [-5.78, -1.98, 11.59], [-2.7, 3.38, 11.56], [-8.97, -0.12, 12.28], [-2.85, -0.12, 12.28], [-10.57, -1.11, 12.89], [-8.87, 1.76, 12.89], [-4.45, -1.11, 12.89], [-2.76, 1.76, 12.89], [-7.32, -1.1, 12.89], [-4.14, 4.26, 12.89], [-8.91, -3.78, 12.9], [-5.74, 1.59, 12.9], [-7.31, 2.52, 14.05], [-5.84, -0.16, 14.05], [-7.43, -2.85, 14.05], [-10.49, -2.85, 14.05], [-11.96, -0.16, 14.05], [-4.25, 2.52, 14.05], [-5.95, -1.91, 15.2], [-2.77, 3.45, 15.2], [-10.48, 0.78, 15.2], [-4.37, 0.78, 15.2], [-7.23, 0.78, 15.21], [-8.93, -2.08, 15.21], [-1.11, 0.78, 15.21], [-5.75, 3.28, 15.21], [-8.84, -0.2, 15.82], [-2.72, -0.2, 15.82], [-5.85, 1.65, 16.51], [-9.03, -3.71, 16.51], [-6.04, -1.86, 17.21], [-2.86, 3.51, 17.21], [-7.64, -2.84, 17.81], [-5.95, 0.02, 17.81], [-4.47, 2.52, 17.81], [-12.06, 0.02, 17.81], [-7.33, 2.53, 17.82], [-10.51, -2.84, 17.82], [-8.93, -0.15, 17.82], [-2.81, -0.15, 17.82], [-4.38, 0.79, 18.97], [-5.85, 3.47, 18.97], [-7.44, 0.79, 18.97], [-10.5, 0.79, 18.97], [-9.03, -1.9, 18.97], [-1.33, 0.79, 18.97], [-5.96, 1.72, 20.12], [-9.14, -3.65, 20.12], [-7.56, -0.96, 20.13], [-4.38, 4.41, 20.13], [-4.3, -0.95, 20.13], [-8.94, 1.55, 20.13], [-10.42, -0.95, 20.13], [-2.82, 1.55, 20.13], [-5.91, -1.94, 20.74], [-2.73, 3.43, 20.74], [-2.92, -0.08, 21.43], [-9.04, -0.08, 21.43], [-6.05, 1.77, 22.13], [-9.23, -3.59, 22.13], [-7.66, 0.79, 22.74], [-3.02, -1.71, 22.74], [-1.54, 0.79, 22.74], [-9.14, -1.71, 22.74], [-4.4, 0.8, 22.74], [-10.52, 0.8, 22.74], [-6.0, -1.88, 22.75], [-2.82, 3.48, 22.75], [-4.4, 4.42, 23.9], [-2.93, 1.73, 23.9], [-4.52, -0.95, 23.9], [-7.58, -0.95, 23.9], [-9.04, 1.73, 23.9], [-10.63, -0.95, 23.9], [-3.03, -0.02, 25.04], [-9.15, -0.02, 25.04], [-7.57, 2.67, 25.05], [-10.75, -2.69, 25.05], [-4.32, 2.68, 25.05], [-6.01, -0.18, 25.05], [-7.49, -2.69, 25.05], [-12.13, -0.18, 25.05], [-5.91, 1.7, 25.66], [-9.1, -3.67, 25.65], [-2.92, 3.52, 26.34], [-6.12, -1.81, 26.36], [-3.13, 0.05, 27.02], [-9.24, 0.06, 27.01], [-4.74, -0.9, 27.68], [-3.07, 1.91, 27.64], [-10.8, -0.97, 27.63], [-6.2, -3.44, 27.68], [-4.43, 4.41, 27.57], [-7.63, -0.91, 27.74], [-6.06, 1.75, 27.71], [-9.14, -3.59, 27.66], [-10.77, -2.66, 28.88], [-12.22, -0.01, 28.72], [-4.52, 2.72, 28.79], [-4.66, -2.64, 28.79], [-6.14, 0.0, 28.86], [-7.7, -2.7, 28.88], [-3.05, 3.65, 29.89], [-6.2, -1.75, 29.96], [-4.74, 1.01, 30.04], [-10.71, 0.87, 29.95], [-1.45, 0.9, 29.74], [-6.05, 3.46, 29.98], [-7.49, 0.98, 30.15], [-9.17, -1.99, 30.1], [-3.05, 0.01, 30.3], [-9.08, -0.12, 30.24], [-6.09, 1.9, 31.28], [-8.77, 0.0, 50.64], [-6.49, 0.95, 50.48], [-2.66, 2.88, 49.45], [-4.19, 0.67, 49.33], [-1.48, -0.61, 49.28], [-8.98, -0.73, 49.03], [-6.9, 2.96, 49.07], [-9.24, -2.52, 48.81], [-3.18, -0.75, 48.7], [-7.34, -0.32, 48.27], [-10.29, 0.1, 48.06], [-6.43, -2.82, 48.12], [-3.0, 2.62, 47.05], [-5.53, 1.29, 46.88], [-0.47, 0.73, 47.1], [-3.02, -0.53, 46.92], [-9.12, -0.68, 45.72], [-7.82, 1.78, 45.54], [-7.71, -2.94, 45.59], [-2.94, 2.89, 45.28], [-5.67, -0.75, 45.14], [-11.79, -0.75, 44.93], [-6.12, -2.48, 44.8], [-4.56, 2.48, 44.5], [-1.72, 1.76, 44.51], [-3.0, -0.61, 44.32], [-9.02, -0.45, 43.24], [-6.55, 0.9, 43.12], [-8.66, -4.13, 43.15], [-6.2, -2.77, 43.03], [-2.91, 2.75, 41.96], [-4.19, 0.38, 41.78], [-1.35, -0.34, 41.77], [-9.09, -0.75, 41.47], [-6.36, 2.89, 41.34], [-9.54, -2.47, 41.13], [-2.97, -0.75, 41.0], [-7.47, -0.34, 40.7], [-10.3, 0.38, 40.69], [-6.09, -2.61, 40.52], [-3.02, 2.6, 39.44], [-5.48, 1.24, 39.32], [-9.73, -4.46, 39.35], [-2.9, -0.45, 39.24], [-9.12, -0.61, 38.15], [-7.84, 1.77, 37.97], [-7.74, -2.88, 37.97], [-2.94, 2.89, 37.67], [-5.67, -0.75, 37.54], [-2.57, 4.65, 37.39], [-6.1, -2.47, 37.18], [-4.51, 2.37, 36.84], [-1.66, 1.81, 36.96], [-2.94, -0.65, 36.77], [-9.04, -0.41, 35.66], [-6.62, 0.71, 35.4], [-8.69, -4.05, 35.63], [-6.18, -2.71, 35.41], [-3.22, 2.44, 34.19], [-4.27, -0.24, 34.5], [-1.44, -0.62, 34.32], [-9.3, -0.71, 33.91], [-6.13, 2.71, 32.99], [-10.04, -2.4, 33.75], [-2.98, -0.83, 33.41], [-7.66, -0.5, 33.21], [-10.36, 0.64, 33.28], [-6.1, -2.46, 32.77], [-9.58, -4.2, 31.97], [-2.88, 0.49, 32.2]], "relaxed_positions_A": [[-8.64, -0.34, 6.96], [-8.95, -3.84, 7.8], [-5.72, 1.66, 7.77], [-1.22, 0.62, 8.02], [-8.89, -1.94, 7.88], [-7.39, 0.72, 7.85], [-5.74, 3.48, 7.97], [-10.18, 0.59, 7.86], [-4.17, 0.65, 7.98], [-2.55, 3.33, 8.06], [-5.85, -1.99, 8.12], [-7.27, -1.12, 9.3], [-8.78, 1.63, 9.14], [-10.42, -1.15, 9.15], [-4.16, 4.21, 8.94], [-2.67, 1.54, 9.06], [-4.25, -1.08, 9.06], [-8.86, -0.19, 10.19], [-2.79, -0.18, 10.26], [-10.46, -2.86, 10.3], [-7.3, 2.49, 10.29], [-7.28, -2.9, 10.32], [-11.84, -0.32, 10.31], [-4.04, 2.52, 10.27], [-5.73, -0.32, 10.33], [-8.88, -3.86, 10.94], [-5.61, 1.56, 10.91], [-5.78, -1.98, 11.59], [-2.7, 3.38, 11.56], [-8.97, -0.12, 12.28], [-2.85, -0.12, 12.28], [-10.57, -1.11, 12.89], [-8.87, 1.76, 12.89], [-4.45, -1.11, 12.89], [-2.76, 1.76, 12.89], [-7.32, -1.1, 12.89], [-4.14, 4.26, 12.89], [-8.91, -3.78, 12.9], [-5.74, 1.59, 12.9], [-7.31, 2.52, 14.05], [-5.84, -0.16, 14.05], [-7.43, -2.85, 14.05], [-10.49, -2.85, 14.05], [-11.96, -0.16, 14.05], [-4.25, 2.52, 14.05], [-5.95, -1.91, 15.2], [-2.77, 3.45, 15.2], [-10.48, 0.78, 15.2], [-4.37, 0.78, 15.2], [-7.23, 0.78, 15.21], [-8.93, -2.08, 15.21], [-1.11, 0.78, 15.21], [-5.75, 3.28, 15.21], [-8.84, -0.2, 15.82], [-2.72, -0.2, 15.82], [-5.85, 1.65, 16.51], [-9.03, -3.71, 16.51], [-6.04, -1.86, 17.21], [-2.86, 3.51, 17.21], [-7.64, -2.84, 17.81], [-5.95, 0.02, 17.81], [-4.47, 2.52, 17.81], [-12.06, 0.02, 17.81], [-7.33, 2.53, 17.82], [-10.51, -2.84, 17.82], [-8.93, -0.15, 17.82], [-2.81, -0.15, 17.82], [-4.38, 0.79, 18.97], [-5.85, 3.47, 18.97], [-7.44, 0.79, 18.97], [-10.5, 0.79, 18.97], [-9.03, -1.9, 18.97], [-1.33, 0.79, 18.97], [-5.96, 1.72, 20.12], [-9.14, -3.65, 20.12], [-7.56, -0.96, 20.13], [-4.38, 4.41, 20.13], [-4.3, -0.95, 20.13], [-8.94, 1.55, 20.13], [-10.42, -0.95, 20.13], [-2.82, 1.55, 20.13], [-5.91, -1.94, 20.74], [-2.73, 3.43, 20.74], [-2.92, -0.08, 21.43], [-9.04, -0.08, 21.43], [-6.05, 1.77, 22.13], [-9.23, -3.59, 22.13], [-7.66, 0.79, 22.74], [-3.02, -1.71, 22.74], [-1.54, 0.79, 22.74], [-9.14, -1.71, 22.74], [-4.4, 0.8, 22.74], [-10.52, 0.8, 22.74], [-6.0, -1.88, 22.75], [-2.82, 3.48, 22.75], [-4.4, 4.42, 23.9], [-2.93, 1.73, 23.9], [-4.52, -0.95, 23.9], [-7.58, -0.95, 23.9], [-9.04, 1.73, 23.9], [-10.63, -0.95, 23.9], [-3.03, -0.02, 25.04], [-9.15, -0.02, 25.04], [-7.57, 2.67, 25.05], [-10.75, -2.69, 25.05], [-4.32, 2.68, 25.05], [-6.01, -0.18, 25.05], [-7.49, -2.69, 25.05], [-12.13, -0.18, 25.05], [-5.92, 1.7, 25.68], [-9.1, -3.67, 25.67], [-2.92, 3.52, 26.34], [-6.12, -1.8, 26.38], [-3.12, 0.04, 27.03], [-9.23, 0.06, 27.03], [-4.74, -0.9, 27.68], [-3.08, 1.9, 27.63], [-10.8, -0.97, 27.62], [-6.2, -3.44, 27.68], [-4.42, 4.41, 27.57], [-7.62, -0.91, 27.74], [-6.05, 1.75, 27.71], [-9.13, -3.59, 27.67], [-10.76, -2.66, 28.88], [-12.22, -0.01, 28.72], [-4.52, 2.72, 28.79], [-4.66, -2.65, 28.81], [-6.14, 0.0, 28.87], [-7.69, -2.7, 28.89], [-3.05, 3.65, 29.87], [-6.19, -1.76, 29.96], [-4.74, 1.01, 30.05], [-10.71, 0.87, 29.95], [-1.45, 0.9, 29.74], [-6.04, 3.46, 29.98], [-7.48, 0.98, 30.15], [-9.17, -1.98, 30.09], [-3.05, 0.01, 30.33], [-9.07, -0.11, 30.29], [-6.09, 1.9, 31.3], [-8.78, -0.0, 50.66], [-6.51, 0.94, 50.49], [-2.68, 2.87, 49.47], [-4.21, 0.67, 49.35], [-1.5, -0.62, 49.3], [-9.0, -0.73, 49.05], [-6.92, 2.96, 49.08], [-9.26, -2.52, 48.83], [-3.2, -0.76, 48.72], [-7.36, -0.33, 48.29], [-10.31, 0.1, 48.08], [-6.45, -2.83, 48.14], [-3.02, 2.61, 47.06], [-5.54, 1.28, 46.9], [-0.48, 0.72, 47.12], [-3.04, -0.54, 46.94], [-9.14, -0.68, 45.74], [-7.84, 1.77, 45.56], [-7.73, -2.95, 45.61], [-2.96, 2.88, 45.29], [-5.68, -0.76, 45.16], [-11.8, -0.76, 44.95], [-6.14, -2.48, 44.82], [-4.58, 2.48, 44.52], [-1.74, 1.76, 44.53], [-3.02, -0.62, 44.34], [-9.03, -0.46, 43.26], [-6.57, 0.9, 43.14], [-8.67, -4.14, 43.17], [-6.22, -2.78, 43.05], [-2.93, 2.74, 41.98], [-4.2, 0.37, 41.8], [-1.37, -0.35, 41.79], [-9.11, -0.76, 41.49], [-6.38, 2.88, 41.36], [-9.56, -2.48, 41.15], [-2.99, -0.76, 41.02], [-7.49, -0.35, 40.72], [-10.32, 0.37, 40.71], [-6.11, -2.62, 40.53], [-3.04, 2.59, 39.46], [-5.5, 1.23, 39.34], [-9.75, -4.47, 39.37], [-2.91, -0.46, 39.25], [-9.14, -0.62, 38.17], [-7.86, 1.76, 37.99], [-7.75, -2.89, 37.99], [-2.96, 2.88, 37.69], [-5.68, -0.76, 37.56], [-2.6, 4.64, 37.39], [-6.12, -2.48, 37.2], [-4.53, 2.36, 36.86], [-1.69, 1.8, 36.95], [-2.96, -0.67, 36.81], [-9.06, -0.41, 35.66], [-6.63, 0.7, 35.45], [-8.7, -4.06, 35.65], [-6.2, -2.7, 35.43], [-3.21, 2.41, 34.31], [-4.27, -0.24, 34.51], [-1.43, -0.62, 34.34], [-9.31, -0.71, 33.91], [-6.15, 2.7, 33.01], [-10.03, -2.41, 33.77], [-2.97, -0.83, 33.43], [-7.66, -0.5, 33.21], [-10.37, 0.64, 33.28], [-6.09, -2.46, 32.83], [-9.59, -4.18, 31.99], [-2.87, 0.48, 32.21]], "largest_force_eV_per_A": 0.068}, "notes_on_the_results": {"warnings": ["Zn₂SnO₄'s bare levels, and so the dipole, are those of its partly filled plane, and may be far from a real surface's. So may the line-up, where the crystals hardly bond.", "Ba₂TiO₄'s bare levels, and so the dipole, are those of its partly filled plane, and may be far from a real surface's. So may the line-up, where the crystals hardly bond.", "Alone, the slab of Zn₂SnO₄ has rearranged, moving an atom of Zn by 1.8 Å. Its bare levels are that slab's, and the work is measured against it."]}, "run_times": ["structure search with the learned potential PET-MAD and D3 (210 atoms): 547 s on 16 vCPUs (AMD EPYC).", "r²SCAN+rVV10 potentials and edges of a bulk crystal in our DFT code, 2 runs (14 to 28 atoms): 10 to 15 s each on 16 vCPUs (AMD EPYC).", "HSE06 band edges of a bulk crystal in our DFT code (14 atoms): 15 s on 16 vCPUs (AMD EPYC).", "HSE06 band edges of a bulk crystal in our DFT code (28 atoms): 9 s on 60 vCPUs (AMD EPYC).", "r²SCAN+rVV10 relaxation of a slab in our DFT code, 3 runs (70 to 210 atoms): 102 to 607 s each on 16 vCPUs (AMD EPYC, Intel Xeon).", "r²SCAN+rVV10 single point of a slab in our DFT code, 3 runs (70 to 210 atoms): 43 to 234 s each on 16 vCPUs (Intel Xeon)."]}